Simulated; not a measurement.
{"what": "One Ar atom of 50 eV hits β-Si₃N₄(0001) with 6.0 NH₂ and 6.0 NH per nm², after 6.0 exchanges per nm² of NH₂ for Cl, along the normal, as an ion from a plasma would", "aimed_at": "a point 0.1 Å from the highest Si atom", "series": "Other records change one of the energy, the projectile, the angle, the aim and the surface.", "method": "Born–Oppenheimer dynamics on r²SCAN forces from plane-wave PAW DFT in VASP, at a cutoff of 400 eV, with the PAW files Si_GW, N_GW_new, H_GW, Cl_h and Ar_GW, the Γ point, Gaussian smearing of 0.08 eV and no dipole correction. Our script moved the atoms by velocity Verlet, with a varying time step. The slab was relaxed in r²SCAN, to forces of 0.04 eV/Å, and starts at rest, with no thermal or zero-point motion. The Ar arrives as a neutral atom with 50 eV far from the surface, and stands for an ion that has been neutralised on its way in. The atoms at the slab's back are on weak springs, with friction and a mass of at least 16 daltons, so that they take up the shock as a deep solid would. Atoms over 4.9 Å to the side of the first contact have a weaker friction, which takes up what would have spread sideways, unless the projectile has touched them or they're off their sites. Spin-polarised states are tried as atoms come loose. They're also tried every 70 steps while a bond is broken. From 271 fs on, up to 32 more trials come every four steps while a recoil of B, C, N, O, S, Se, Mo or W that has been torn from its bonds has no moment, or has come back with a high spin (when a lower one is tried), and up to 20 of them every ten steps while a bond is broken and there's no spin. A torn recoil counts as loose. If a trial's state is lower, and the atom or group that gains the moment is loose, that gets the difference back as motion, having been pulled back by too high a state. Otherwise the difference is lost. Whatever comes clear of the slab is taken out of the cell, and its energy is corrected for the rest of its way by calculating it and the slab apart. The run ends 60 fs after the last atom had 1 eV or was on its way out, or at a limit of time or steps. It goes on for up to 510 fs after the hardest collision while a halogen, or a projectile heavier than He, is driven in and most of the energy is potential, since it may then rebound. If a bond has changed, an atom other than H is over 2 Å from its place, or the slab has gained or lost an atom, it's then relaxed with its back held, which is a sudden quench. In the energy's account and the table of steps, what can't get away counts as it was when taken out.", "surface": "The slab was cut from the bulk crystal, with five atomic planes. Its lowest layers are held at the bulk's places, and their cut bonds are capped with H. Its top was annealed with the learned potential PET-MAD-S 1.6, and r²SCAN+rVV10 then chose among several forms. The crystal's own narrow channels run straight through the slab, to its held back. The modified layer is the lowest of 15,100 structures that a search on learned potentials tried, of which r²SCAN+rVV10 in our DFT code relaxed and ranked the best. It needn't be the form that a plasma leaves. The cell is Si₄₅Cl₉N₆₀H₂₇, over 150 Å², and 8.8 Å thick. Here only 60 atoms count as its back, and the rest are free. Before the impact, as judged by distance, 9 of the cell's 9 Cl atoms are already bonded to the host (as 9 SiCl).", "known_errors": "This is one trajectory, and no yield or mean. The first collision changes smoothly with the aim and the energy, but what leaves and what damage stays can change wholly with a shift of a few tenths of an Å, as a real surface's vibrations would bring. The surface is undamaged, where one under a plasma is soon disordered. The electrons stay in their ground state, so an ion's neutralisation energy and any heating of the electrons are left out. Along the part of its path that lies no more than 1 Å outside the slab, Lindhard and Scharff's formula puts the projectile's loss to them at 1.9 eV (4% of its energy), which is only a rough guide for so slow an atom, and ignores the slab's gap, which should lessen it. The usual cells' sizes and frictions were tested with the learned potential NEP89 and a ZBL repulsion, on 780 impacts of Ar at 25 to 75 eV on 13 surfaces, against cells of about 800 to 1,500 atoms, which for the amorphous ones were wider but no deeper. The projectile's fate was the same in 97%, and the energy that it kept differed by a mean 0.4% of the impact's. Where either cell lost an atom off its top, both lost as many in about 70%. The counts of broken bonds differed by 28% of their mean. This sort of impact hasn't been checked against measurements.", "doubts": ["Some of these results are doubtful; see the notes after them."], "depths": "Depths count down from the host's top, which is the highest atom of its own elements in the slab at rest, outside any loose molecule, and are negative above that. Bonds are judged by distance.", "first_atoms_near_the_line_of_flight_in_r²SCAN": [{"atom": "Cl", "depth_Å": -1.73, "off_the_line_by_Å": 1.0, "bonded_to": "1 Si", "its_shortest_bond_Å": 2.07, "Bader_charge_e": -0.77}, {"atom": "Si", "depth_Å": 0.07, "off_the_line_by_Å": 0.1, "bonded_to": "1 Cl and 3 N", "its_shortest_bond_Å": 1.69, "Bader_charge_e": 3.04}, {"atom": "N", "depth_Å": 0.0, "off_the_line_by_Å": 1.64, "bonded_to": "3 Si", "its_shortest_bond_Å": 1.71, "Bader_charge_e": -2.3}, {"atom": "N", "depth_Å": 0.14, "off_the_line_by_Å": 1.78, "bonded_to": "2 Si and 1 H", "its_shortest_bond_Å": 1.02, "Bader_charge_e": -2.04}], "outcome_in_r²SCAN": "The Ar is reflected, and keeps 3.05 eV (6.1% of its energy). Knocked off the top: Cl. Knocked clear, but skimming along the surface, with its fate open: Cl. Once relaxed, the slab's remaining atoms are within 0.1 Å of their places, and no bond between them is broken or new.", "the_trajectory_in_r²SCAN": {"fs": 331, "steps": 288, "the_projectile's_greatest_depth_Å": -0.63, "its_closest_approaches_Å": {"Cl": 1.59, "H": 1.87, "N": 1.92, "Si": 1.89}, "falls_to_a_lower_electronic_state": ["0.27 eV at 117 fs, of which 0.16 went back into motion"], "what_came_clear": [{"what": "Cl", "through": "the top", "clear_after_fs": 146, "from_depths_Å": [-1.7], "kinetic_energy_far_away_eV": 4.56, "degrees_from_the_normal": 45, "cost_of_the_rest_of_its_way_when_taken_out_eV": 0.5}, {"what": "Ar", "through": "the top", "clear_after_fs": 250, "kinetic_energy_far_away_eV": 3.05, "degrees_from_the_normal": 26, "turned_by_degrees": 154, "cost_of_the_rest_of_its_way_when_taken_out_eV": 0.01}, {"what": "Cl", "through": "the top", "clear_after_fs": 271, "from_depths_Å": [-1.7], "lacks_along_the_normal_to_get_away_eV": 0.12, "kinetic_energy_sideways_eV": 0.87, "cost_of_the_rest_of_its_way_when_taken_out_eV": 0.66}], "greatest_kinetic_energy_of_one_of_the_slab's_atoms_eV": {"Si": {"in_the_trajectory": 1.42, "from_a_head-on_collision_of_two_free_atoms": 48.48}, "N": {"in_the_trajectory": 3.26, "from_a_head-on_collision_of_two_free_atoms": 38.44}, "H": {"in_the_trajectory": 1.75, "from_a_head-on_collision_of_two_free_atoms": 4.8}, "Cl": {"in_the_trajectory": 19.12, "from_a_head-on_collision_of_two_free_atoms": 49.82}}, "where_the_energy_is_at_the_end_eV": {"the_motion_of_all_that_left": 9.02, "the_motion_of_all_that_stayed": 6.0, "potential_energy": 14.03, "taken_up_by_friction": 21.1, "lost_in_changes_of_electronic_state": 0.11, "lost_by_the_total's_error": -0.26}, "some_steps": {"columns": ["fs", "the projectile's depth, Å", "its kinetic energy, eV", "its nearest atom, Å", "the slab's kinetic energy, eV", "the potential energy, eV"], "rows": [[0.8, -5.25, 50.01, "Cl 3.66", 0.0, -0.01], [5.0, -4.6, 49.91, "Cl 3.04", 0.0, 0.09], [9.2, -3.96, 48.92, "Cl 2.44", 0.01, 1.06], [13.4, -3.32, 43.58, "Cl 1.91", 0.28, 6.11], [18.8, -2.62, 28.1, "Cl 1.59", 5.75, 16.18], [25.3, -2.01, 23.4, "Cl 2.08", 18.88, 7.61], [32.1, -1.51, 18.26, "N 1.97", 18.18, 13.48], [72.7, -0.63, 2.52, "H 2.40", 17.65, 28.57], [125.9, -1.47, 2.94, "H 2.34", 18.58, 21.29], [191.3, -3.57, 3.05, "Cl 3.25", 10.39, 19.41], [238.8, -5.21, 3.07, "Cl 3.86", 10.29, 16.46], [279.9, null, null, null, 6.52, 16.25], [320.9, null, null, null, 6.34, 14.14]]}}, "the_hardest_collision": {"about": "The step with the greatest force on the projectile, before anything had left. Its potential energy counts from the slab at rest and the projectile far away, and is a single point in each method on r²SCAN's structures.", "fs": 18.8, "depth_Å": -2.62, "nearest_atom": "Cl", "distance_Å": 1.59, "r²SCAN_force_eV_per_Å": 42.6, "the_projectile's_kinetic_energy_eV": 28.1, "potential_energy_eV": {"r²SCAN": 16.18, "r²SCAN+rVV10": 16.04, "PBEsol": 15.25, "RPBE": 16.24, "HSE06": 16.18}, "the_methods'_spread": "0.99 eV, which is 2% of the impact's energy"}, "afterwards": {"about": "The slab was relaxed in r²SCAN to forces of 0.05 eV/Å, which can leave a few tenths of an eV of strain. The lasting energy is that of this slab, and of each atom or group that was taken out, relaxed and at rest, over the untouched slab's and the free projectile's. The other methods' are single points on r²SCAN's structures.", "lasting_energy_eV (negative is downhill)": {"r²SCAN+rVV10": 9.92, "PBEsol": 10.01, "RPBE": 8.59}, "methods_on_its_sign": "they agree", "starting_places_with_no_like_atom_within_1_Å": "2 Cl", "net_moment_before_and_after_μB": [0.0, 2.0]}, "starting_structure": {"about": "36 atoms at and beneath the first contact, relaxed in r²SCAN. All places are in Cartesian Å, with x and y from the aim, and z from the host's top. The line of flight crosses x = y = 0 at z = -0.07.", "cell": [[-6.579, 11.395, 0.0], [-6.579, -11.395, 0.0], [0.0, 0.0, 22.8]], "r²SCAN_gap_on_these_k-points_eV": 4.8, "atoms": ["Cl 0.42 -0.91 1.73", "Cl -1.49 2.89 1.73", "Cl 2.75 2.64 1.73", "Cl -3.83 -1.16 1.73", "H -2.23 0.40 0.72", "H 2.95 -0.30 0.72", "H 0.97 -3.06 0.72", "H 0.96 4.53 0.72", "N 0.56 1.54 0.00", "Si -0.09 -0.03 -0.07", "Si 2.25 1.76 -0.07", "Si -0.48 2.90 -0.07", "Si -0.48 -4.70 -0.07", "Si -4.33 -2.04 -0.07", "N -1.77 0.13 -0.14", "N 2.95 0.23 -0.14", "N 0.51 -3.33 -0.14", "N 0.51 4.27 -0.14", "N 2.75 -2.26 -1.41", "N -3.82 1.54 -1.41", "Si 1.04 -2.46 -1.51", "Si -2.79 0.16 -1.51", "Si 3.44 -0.67 -1.51", "Si -3.14 3.13 -1.51", "N 0.35 -0.87 -1.52", "N -1.43 2.93 -1.52", "N 2.76 2.57 -1.52", "N -3.82 -1.23 -1.52", "N 0.56 1.54 -2.96", "Si -0.12 -0.05 -2.97", "N -1.85 0.13 -2.97", "Si 2.28 1.75 -2.97", "Si -0.48 2.93 -2.97", "N 2.99 0.16 -2.97", "N 0.54 -3.26 -2.97", "N 0.34 -0.88 -4.42"]}, "notes_on_the_results": {"doubts": ["The Cl that was too slow to get away along the normal was taken out all the same, so the slab afterwards lacks it."]}, "run_times": ["r²SCAN relaxation in VASP (141 atoms): 453 s on 32 vCPUs (AMD EPYC).", "single points of a free atom or molecule in VASP, in several spin states (r²SCAN), 2 runs (1 atoms): 28 to 32 s each on 16 vCPUs (AMD EPYC).", "a leg of a r²SCAN trajectory in VASP, 6 runs (142 atoms): 6,003 to 7,580 s each on 32 vCPUs (AMD EPYC, Intel Xeon).", "single points in VASP (r²SCAN, r²SCAN+rVV10, PBEsol, RPBE), 3 runs (139 to 142 atoms): 238 to 347 s each on 32 vCPUs (AMD EPYC, Intel Xeon).", "single points of a free atom or molecule in VASP, in several spin states (r²SCAN, r²SCAN+rVV10, PBEsol, RPBE), 2 runs (1 atoms): 54 to 68 s each on 16 vCPUs (AMD EPYC).", "r²SCAN relaxation in VASP, after an impact (139 atoms): 2,368 s on 32 vCPUs (Intel Xeon).", "r²SCAN single point in VASP, with Bader's charges by critic2 (141 atoms): 239 s on 32 vCPUs (AMD EPYC).", "single points in VASP (r²SCAN, HSE06), 2 runs (141 to 142 atoms): 694 to 1,161 s each on 32 vCPUs (AMD EPYC).", "single points of a free atom or molecule in VASP, in several spin states (r²SCAN, HSE06) (1 atoms): 52 s on 16 vCPUs (AMD EPYC)."]}